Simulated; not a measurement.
{"formula": "Fr2BrCl", "space_group": "R-3m", "property": "effective masses", "method": {"name": "r²SCAN+rVV10 without spin–orbit coupling or phonons, as the bare bands' conductivity masses, averaged over each edge's carriers at 300 K", "program": "The DFT code and BoltzTraP2 26.3.1"}, "notes": ["A carrier's mass is the harmonic mean over directions.", "The distance to the next band is the least at one k-point, among the states within 0.1 eV of the edge.", "Spin–orbit coupling on its heavy atoms can change the masses markedly.", "Coordinates of k are in the reciprocal axes of the conventional cell.", "The remaining notes are on the crystal's structure and ground state.", "Nearly all the compounds of Fr from which the hull is built are copies of like elements' compounds, so a missing competing phase is likelier than usual.", "The gap of a halide in r²SCAN+rVV10 is typically 25 to 35% too narrow, by our tests.", "With spin–orbit coupling a gap in r²SCAN+rVV10 is usually too narrow, so it needn't be nearer the real one than the gap without."], "caution": "Some of these results are doubtful; see the notes after them.", "values": {"electron_mass_mₑ": 0.35, "electron_density_of_states_mass_mₑ": 0.35, "effective_density_of_conduction_states_at_300_K_per_cm3": 5.1e+18, "conduction_bottom_at": "Γ", "distance_to_the_next_conduction_band_eV": 2.23, "hole_mass_mₑ": 4.2, "hole_masses_by_direction_mₑ": {"in the ab plane": 4.1, "along c": 4.3}, "hole_density_of_states_mass_mₑ": 18, "effective_density_of_valence_states_at_300_K_per_cm3": 1.9e+21, "valence_top_at": "zone-boundary point k = (0, 0.5, 1)", "distance_to_the_next_valence_band_eV": 0.0}, "structure": {"cell": {"a": 5.102, "c": 24.995}, "sites": [["Fr", "6c", 0, 0, 0.2457], ["Br", "3a", 0, 0, 0], ["Cl", "3b", 0, 0, 0.5]], "relaxed_in": "r²SCAN+rVV10", "starting_structure": "a guess, made by putting other elements into another crystal's structure, with its cell estimated from like compounds, by learned potentials and a fit to DFT's volumes"}, "ground_state": {"method": "r²SCAN+rVV10", "program": "dft", "energy_above_hull_meV_per_atom": 52, "magnetic_order": "none"}, "notes_on_the_results": {"notes": ["The remaining notes are on the crystal's structure and ground state.", "Another structure of this formula, one built by analogy with a form of Cs₂BrCl, in space group P4/mmm, lies 44 meV per atom below the crystal."], "on_the_method": {"known_error": "We have no test on bands as narrow as its holes', whose masses depend strongly on the functional, and whose real carriers often hop as small polarons, while in our tests the electrons' masses of 12 semiconductors were 8% off HSE06's."}}, "run_times": {"this_property": ["r²SCAN+rVV10 single point with band energies, 2 runs (4 atoms, 49 k-points): 10 s (bands at 35 k-points) and 23 s (bands at 34 k-points) on 4 vCPUs (Intel Xeon).", "r²SCAN+rVV10 single point with band energies, 4 runs (4 atoms, 49 k-points): from 5 s (bands at 217 k-points) to 23 s (bands at 320 k-points) on 16 vCPUs, summing to 48 s.", "BoltzTraP2, band interpolation and Boltzmann transport (4 atoms, 5 bands, 511 irreducible k-points): 15 s on 4 vCPUs (AMD EPYC).", "Together these used 16 vCPU-minutes."]}}